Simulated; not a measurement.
{"material": "Fd-3m PrMg₂(100) on P-4m2 AlGaAs₂(001) [zincblende (100)]", "family": "metals on semiconductors and insulators", "design": {"substrate": "AlGaAs2", "film": "PrMg2", "fit": 1}, "method": "One abrupt interface between two stoichiometric slabs in vacuum, at 0 K, with the film strained to the substrate. Indices are on the axes of each space group's standard setting. Each crystal was relaxed beforehand in r²SCAN+rVV10 in VASP. The learned potential PET-MAD ranked its faces and endings, and with D3 chose the arrangement, and but for magnetic metals and some other magnets set the film's thinning and inner displacements and each slab's far face, which DFT holds as they are. r²SCAN+rVV10 in our DFT code (PAW, 480 eV, dipole correction) relaxed up to 6 Å on each side of the interface, and the same atoms of each slab alone, for up to three pairs of endings. The values are those of the pair with the highest work of separation less the cost of its two cuts, which is the potential's less what the bare slabs gain in DFT. Band edges are those of the unstrained bulk crystals in HSE06, plus any spin–orbit shift from r²SCAN in VASP, lined up by the atoms' potentials in each slab's middle, and followed to the interface along any field there.", "check_against_measurements": {"summary": "The barriers were compared with published measurements on 249 pairs, whatever face was measured and with a pair's two barriers related by its measured gap, and were 0.45 eV off for electrons and 0.53 for holes (root mean square), with the largest misses on wide gaps. Their differences between two substrates under one metal beat predicting none, though for electrons only narrowly without the gaps of over 5 eV, but those between two metals on one substrate didn't: they were 0.44 eV off against 0.38, though 70% of those measured at 0.2 eV or more had the right sign. The works were compared with those of 62 pairs, mostly from liquid drops on ceramics or glass and then raised by 28% (the median by which the solid metals' calculated surface energies exceed their liquids' measured surface tensions), and were 0.76 J/m² too high on average, most of all on nitrides, SiC and diamond, and their differences were worse than predicting none (1.04 against 0.54 J/m²). The dipole is unchecked. Where two metals' barriers were calculated to differ by 0.65 eV or more, the measured difference was typically a third of that, so a ranking of metals is the calculation's, and may not hold in real contacts. The 25 electron barriers that were calculated at 0.6 eV or less, with 1.5 eV or more for holes, were 0.5 eV too low on average. About a fifth of the library was added after this comparison: most of its magnets, ordered alloys and semimetals, every crystal of over 24 atoms, and those with Pr, Nd or a noble gas. Eleven electron barriers with those metals, seven of them Cr's, were then 0.77 eV off, or 0.43 without Cr on BN, which was 2.2 eV too low. Three more were stopped unfinished.", "properties": {"electron barrier": {"bar": "missed, with an error in a change of substrate of 0.63 eV, against a bar of 0.40 and 1.31 for predicting no change", "least_change_taken_as_resolved": "0.65 eV"}, "hole barrier": {"bar": "missed, with an error in a change of substrate of 0.80 eV, against a bar of 0.40 and 1.71 for predicting no change", "least_change_taken_as_resolved": "0.8 eV"}}, "failed": {"a barrier's change between two metals on one substrate": "an error of 0.44 eV, against a bar of 0.40 and 0.38 for predicting no change", "work of separation": "an error in a change of 1.04 J/m², against a bar of 0.45 and 0.54 for predicting no change"}}, "warnings": ["Under this face, AlGaAs₂'s ordered cell has planes with unlike shares of Ga and Al, where a random alloy's are alike. So its bare levels and the values belong to this ordering and ending, and needn't be the alloy's.", "The 4f electrons of Pr are held in the core, as for a trivalent atom, by pslibrary's PAW files with an added f projector that was set by agreement with VASP.", "AlGaAs₂ is a small ordered cell, which stands for a crystal whose mixed atoms are usually disordered. Its gap and band edges may differ from a random one's by a few tenths of an eV.", "Nothing tests how far the two crystals would react in time, or whether this interface could be grown. Other faces, endings or oxygen contents can give very different values."], "caution": "Some of these results are doubtful; see the notes after them.", "substrate": {"formula": "AlGaAs2", "space_group": "P-4m2", "lattice_lengths_A": [3.996, 3.996, 5.672], "face": "(001)", "cells_in_the_ending": 2, "outer_planes_before_relaxing": "Ga, As₂ at 1.4 Å, Al₂ at 2.8 Å", "on_the_relaxed_bare_face": "each element's outermost atom lies at a depth of 0.0 Å for Ga, 0.1 Å for As and 1.6 Å for Al", "hse06_gap_eV": 1.75, "r2scan_rvv10_gap_without_spin_orbit_coupling_eV": 1.46, "spin_orbit_coupling_included": true, "bare_ionisation_energy_eV": 5.21, "bare_electron_affinity_eV": 3.46}, "film": {"formula": "PrMg2", "space_group": "Fd-3m", "lattice_lengths_A": [8.689, 8.689, 8.689], "face": "(100)", "cells_in_the_ending": 1, "outer_planes_before_relaxing": "Pr, Mg₂ at 1.1 Å, Pr at 2.2 Å", "on_the_relaxed_bare_face": "each element's outermost atom lies at a depth of 0.0 Å for Pr and 0.7 Å for Mg", "note": "The lattice lengths are the unstrained crystal's, and the bare levels the strained film's.", "bare_work_function_eV": 3.06}, "fit": "4 cells of PrMg₂(100) on 10 of AlGaAs₂(001), with [01-1] along [1-30], in 159.7 Å² and 232 atoms; the film is strained by +2.8% and +2.8% in the plane and −1.7% along its normal", "values": {"electron_barrier_eV": 0.83, "hole_barrier_eV": 0.92, "work_of_separation_J_per_m2": 1.95, "shortest_distance_across_A": 2.56, "interface_dipole_eV": -1.23}, "standard_errors": {"work_of_separation_J_per_m2": 0.01, "electron_barrier_eV": 0.02, "hole_barrier_eV": 0.02, "interface_dipole_eV": 0.19, "shortest_distance_across_A": 0.02}, "definitions": {"electron_barrier_eV": "The substrate's conduction edge less the Fermi level.", "hole_barrier_eV": "The Fermi level less the substrate's valence edge.", "work_of_separation_J_per_m2": "The energy to part the interface into two relaxed slabs, with the film still strained.", "shortest_distance_across_A": "The shortest distance between an atom of the substrate and one of the film.", "interface_dipole_eV": "How far joining raises the film's levels against the substrate's, from where a common vacuum level puts them.", "standard_errors": "Rough allowances for tied endings, a field in a slab, charge in r²SCAN's bands or a semimetal's gap on the k-mesh. They aren't statistical, and leave out the method's own error."}, "search": ["the learned potential PET-MAD, with D3's dispersion, relaxed 48 placings of 3 pairs of endings, and has a work of separation of 1.96 J/m² for this one", "AlGaAs₂(001) is made neutral by a partly filled outer plane, and ends, before relaxing and in 2 cells of its face, in Ga, As₂ at 1.4 Å, Al₂ at 2.8 Å", "PrMg₂ ends, before relaxing and in one cell of its face, in Pr, Mg₂ at 1.1 Å, Pr at 2.2 Å", "AlGaAs₂'s indices are on its ordered cell's axes, and its (001) is the (100) face of its parent zincblende", "the potential has no spin, and was given La in place of Pr"], "other_endings": ["in the same DFT with PrMg₂ ending in Mg₂, Pr at 1.1 Å, Mg₂ at 2.2 Å, which ranks 0.01 J/m² behind: electron barrier 0.87 eV, hole barrier 0.88 eV, dipole −0.84 eV and work of separation 1.95 J/m², with a bare work function of 3.49 eV for PrMg₂ and Mg–As nearest across (its joined cell's furthest atom, of Ga, moved 3.80 Å; less sure, for a rearranged joined cell and a rearranged bare slab)", "in the same DFT with PrMg₂ ending in Mg, Pr at 1.1 Å, Mg₂ at 2.2 Å (the cut goes through a plane of Mg₂, and leaves it partly filled, with Mg), which ranks 0.04 J/m² behind: electron barrier 0.83 eV, hole barrier 0.92 eV, dipole −1.05 eV and work of separation 1.98 J/m², with a bare work function of 3.24 eV for PrMg₂ and Mg–As nearest across (its joined cell's furthest atom, of Ga, moved 3.74 Å; less sure, for a rearranged joined cell, a rearranged bare slab and the start of a reaction or of mixing)", "another pair of endings ties with the first, in this ranking or in the potential's alone, so its values could have come first"], "bonding": "shortest distance across 2.56 Å (Mg–Ga, the film's atom first); contacts within 1.17 times their covalent radii and 0.7 Å of both atoms' shortest: Mg–Ga 6.9 per nm² at 2.56–3.03 Å, Mg–As 3.8 per nm² at 2.64–2.92 Å, Pr–As 10.6 per nm² at 2.78–3.45 Å, Pr–Ga 6.9 per nm² at 2.94–3.38 Å, Pr–Al 3.8 per nm² at 3.06–3.49 Å", "structure": {"cell_A": [[-3.996, 11.988, 0.0], [-11.988, -3.996, 0.0], [0.0, 0.0, 46.08]], "symbols": "Ga As As Al Al As As Ga Ga As As Al Al As As Ga Ga As As Al Al As As Ga Ga As As Al Al As As Ga Ga As As Al Al As As Ga Ga As As Al Al As As Ga Ga As As Al Al As As Ga Ga As As Al Al As As Ga Ga As As Al Al As As Ga Ga As As Al Al As As Ga Ga As As Al Al As As Ga Ga As As Al Al As As Ga Ga As As Al Al As As Ga Ga As As Al Al As As Ga Ga As As Al Al As As Ga Ga As As Al Al As As Ga Ga As As Al Al As As Ga Ga As As Al Al As As Ga Ga As As Al Al As As Ga Ga As As Al Al As As Ga Mg Mg Pr Mg Mg Pr Mg Mg Pr Mg Mg Pr Mg Mg Pr Mg Mg Pr Mg Mg Pr Mg Mg Pr Mg Mg Pr Mg Mg Pr Mg Mg Pr Mg Mg Pr Mg Mg Pr Mg Mg Pr Mg Mg Pr Mg Mg Pr Mg Mg Pr Mg Mg Pr Mg Mg Pr Mg Mg Pr Mg Mg Pr Mg Mg Pr Mg Mg Pr Mg Mg Pr", "substrate_atoms": 160, "positions_from_the_learned_potential_A": [[-7.99, -0.0, 6.5], [-7.99, 5.71, 6.55], [-7.99, 2.28, 6.55], [-9.99, 5.99, 8.04], [-9.99, 1.99, 8.05], [-5.99, 3.99, 9.48], [-10.0, 3.99, 9.48], [-7.99, 0.0, 10.89], [-7.99, 4.0, 10.89], [-7.99, 5.99, 12.32], [-7.99, 2.0, 12.32], [-9.99, 5.99, 13.73], [-9.99, 2.0, 13.73], [-5.99, 4.0, 15.15], [-9.99, 4.0, 15.15], [-7.99, 0.0, 16.57], [-7.99, 4.0, 16.57], [-7.99, 5.99, 17.99], [-7.99, 2.0, 17.99], [-9.99, 5.99, 19.4], [-9.99, 2.0, 19.4], [-5.99, 4.0, 20.82], [-9.99, 4.0, 20.82], [-8.0, -0.01, 22.25], [-8.02, 3.96, 22.2], [-8.06, 5.95, 23.56], [-8.09, 2.0, 23.73], [-9.94, 6.02, 25.11], [-10.19, 2.0, 25.14], [-5.89, 4.1, 26.43], [-10.05, 4.14, 26.77], [-7.76, 5.11, 27.63], [-11.99, 4.0, 6.5], [-7.99, -2.28, 6.55], [-11.99, 6.28, 6.55], [-9.99, -2.0, 8.04], [-13.99, 5.99, 8.05], [-9.98, 7.99, 9.48], [-13.99, 7.99, 9.48], [-11.99, 4.0, 10.89], [-11.99, 7.99, 10.89], [-7.99, -2.0, 12.32], [-11.99, 5.99, 12.32], [-9.99, -2.0, 13.73], [-13.99, 5.99, 13.73], [-9.99, 7.99, 15.15], [-13.99, 7.99, 15.15], [-11.99, 4.0, 16.57], [-11.99, 7.99, 16.57], [-7.99, -2.0, 17.99], [-11.99, 5.99, 17.99], [-9.99, -2.0, 19.4], [-13.99, 5.99, 19.4], [-9.99, 7.99, 20.82], [-13.99, 7.99, 20.82], [-12.0, 4.05, 22.25], [-11.99, 8.0, 22.24], [-8.04, -2.0, 23.68], [-12.01, 6.03, 23.76], [-10.09, -2.03, 25.07], [-14.06, 6.01, 25.15], [-9.74, 8.04, 26.59], [-14.1, 8.1, 26.68], [-7.81, -2.49, 27.21], [-4.0, 11.99, 6.5], [-11.99, 1.71, 6.55], [-11.99, -1.71, 6.55], [-2.0, 5.99, 8.04], [-2.0, 1.99, 8.05], [-9.98, -0.0, 9.48], [-2.0, 3.99, 9.48], [0.0, 0.0, 10.89], [-11.99, 0.0, 10.89], [-11.99, 2.0, 12.32], [-11.99, -2.0, 12.32], [-2.0, 5.99, 13.73], [-2.0, 2.0, 13.73], [-9.99, 0.0, 15.15], [-2.0, 4.0, 15.15], [0.0, 0.0, 16.57], [-11.99, 0.0, 16.57], [-11.99, 2.0, 17.99], [-11.99, -2.0, 17.99], [-2.0, 5.99, 19.4], [-2.0, 2.0, 19.4], [-9.99, 0.0, 20.82], [-2.0, 4.0, 20.82], [-11.98, -3.98, 22.19], [-12.0, 0.01, 22.23], [-12.06, 2.02, 23.65], [-12.03, -2.02, 23.63], [-13.95, 1.92, 25.2], [-1.93, 1.96, 25.17], [-10.08, -0.12, 26.61], [-1.92, 3.9, 26.64], [-10.88, 0.68, 28.89], [-4.0, 4.0, 6.5], [-4.0, 9.7, 6.55], [-4.0, 6.28, 6.55], [-6.0, 9.99, 8.04], [-5.99, 5.99, 8.05], [-13.98, 3.99, 9.48], [-6.0, 7.99, 9.48], [-4.0, 4.0, 10.89], [-4.0, 7.99, 10.89], [-4.0, 9.99, 12.32], [-4.0, 5.99, 12.32], [-5.99, 9.99, 13.73], [-5.99, 5.99, 13.73], [-13.99, 4.0, 15.15], [-5.99, 7.99, 15.15], [-4.0, 4.0, 16.57], [-4.0, 7.99, 16.57], [-4.0, 9.99, 17.99], [-4.0, 5.99, 17.99], [-5.99, 9.99, 19.4], [-5.99, 5.99, 19.4], [-13.99, 4.0, 20.82], [-5.99, 7.99, 20.82], [-3.96, 3.97, 22.2], [-3.98, 8.0, 22.25], [-3.98, 10.06, 23.65], [-3.85, 5.93, 23.59], [-5.99, 10.18, 25.02], [-5.95, 5.83, 24.71], [-13.85, 3.97, 26.65], [-5.86, 7.92, 25.79], [-4.18, 7.11, 27.34], [-7.99, 7.99, 6.5], [-4.0, 1.71, 6.55], [-7.99, 10.27, 6.55], [-6.0, 2.0, 8.04], [-9.99, 9.99, 8.05], [-1.99, -0.0, 9.48], [-6.0, -0.0, 9.48], [-7.99, 7.99, 10.89], [-4.0, 0.0, 10.89], [-4.0, 2.0, 12.32], [-7.99, 9.99, 12.32], [-5.99, 2.0, 13.73], [-9.99, 9.99, 13.73], [-2.0, 0.0, 15.15], [-5.99, 0.0, 15.15], [-7.99, 7.99, 16.57], [-4.0, 0.0, 16.57], [-4.0, 2.0, 17.99], [-7.99, 9.99, 17.99], [-5.99, 2.0, 19.4], [-9.99, 9.99, 19.4], [-2.0, 0.0, 20.82], [-5.99, 0.0, 20.82], [-7.99, 8.01, 22.22], [-4.0, 0.01, 22.21], [-3.92, 1.99, 23.68], [-7.99, 10.03, 23.63], [-5.98, 2.08, 24.94], [-9.99, 9.99, 25.03], [-1.94, -0.04, 26.84], [-6.06, 0.07, 26.41], [-4.21, -0.89, 27.68], [-5.87, 2.17, 39.58], [-2.91, 3.15, 39.58], [-3.39, -0.34, 38.55], [-7.89, 3.18, 37.57], [-6.88, 0.14, 37.57], [-4.39, 2.66, 36.63], [-1.89, 0.16, 35.43], [-4.89, -0.84, 35.43], [-7.38, 1.66, 34.37], [-3.89, 1.16, 33.3], [-4.89, 4.16, 33.3], [-6.4, -1.38, 32.34], [-5.63, 1.97, 31.13], [-2.85, 3.22, 31.08], [-2.9, -0.17, 30.26], [-7.73, 3.46, 30.08], [-6.4, -0.15, 29.24], [-4.11, 2.24, 27.82], [-7.86, 8.16, 39.58], [-4.91, 9.14, 39.58], [-5.39, 5.65, 38.55], [-9.89, 9.17, 37.57], [-8.88, 6.14, 37.57], [-6.39, 8.66, 36.63], [-3.89, 6.16, 35.43], [-6.89, 5.16, 35.43], [-9.38, 7.66, 34.37], [-5.89, 7.16, 33.3], [-6.89, 10.15, 33.3], [-8.53, 4.95, 32.66], [-7.93, 8.22, 31.39], [-4.84, 9.16, 31.17], [-5.35, 5.64, 29.85], [-10.03, 8.98, 29.25], [-8.97, 6.12, 29.65], [-6.91, 8.45, 28.28], [-11.86, 0.17, 39.58], [-8.91, 1.15, 39.58], [-9.39, -2.34, 38.55], [-1.9, 5.18, 37.57], [-0.89, 2.14, 37.57], [-10.39, 0.66, 36.63], [-7.88, -1.84, 35.43], [-10.88, -2.83, 35.43], [-1.39, 3.66, 34.37], [-9.88, -0.84, 33.3], [-10.88, 2.16, 33.3], [-0.42, 0.66, 32.08], [-11.97, 0.1, 31.26], [-8.82, 0.99, 31.04], [-9.42, -2.17, 29.68], [-1.86, 5.28, 28.92], [-12.7, -1.63, 28.74], [-8.21, 1.89, 27.44], [-13.86, 6.16, 39.58], [-10.9, 7.15, 39.58], [-11.39, 3.65, 38.55], [-3.9, 11.17, 37.57], [-2.88, 8.13, 37.57], [-12.38, 6.66, 36.63], [-9.88, 4.16, 35.43], [-12.88, 3.16, 35.43], [-3.39, 9.65, 34.37], [-11.88, 5.16, 33.3], [-12.88, 8.15, 33.3], [-2.37, 6.63, 32.28], [-13.89, 6.23, 31.1], [-11.04, 7.16, 31.26], [-11.26, 3.52, 29.89], [-3.84, 11.28, 28.72], [-2.76, 8.15, 29.28], [-12.09, 6.25, 27.8]], "relaxed_positions_A": [[-7.99, -0.0, 6.5], [-7.99, 5.71, 6.55], [-7.99, 2.28, 6.55], [-9.99, 5.99, 8.04], [-9.99, 1.99, 8.05], [-5.99, 3.99, 9.48], [-10.0, 3.99, 9.48], [-7.99, 0.0, 10.89], [-7.99, 4.0, 10.89], [-7.99, 5.99, 12.32], [-7.99, 2.0, 12.32], [-9.99, 5.99, 13.73], [-9.99, 2.0, 13.73], [-5.99, 4.0, 15.15], [-9.99, 4.0, 15.15], [-7.99, 0.0, 16.57], [-7.99, 4.0, 16.57], [-7.99, 5.99, 17.99], [-7.99, 2.0, 17.99], [-9.99, 5.99, 19.4], [-9.99, 2.0, 19.4], [-5.99, 4.0, 20.82], [-9.99, 4.0, 20.82], [-8.0, -0.03, 22.25], [-8.0, 3.97, 22.24], [-7.99, 5.95, 23.66], [-8.07, 1.96, 23.72], [-9.97, 5.89, 25.06], [-10.3, 1.94, 24.96], [-5.95, 3.86, 26.61], [-10.25, 3.86, 26.58], [-8.12, 4.82, 27.36], [-11.99, 4.0, 6.5], [-7.99, -2.28, 6.55], [-11.99, 6.28, 6.55], [-9.99, -2.0, 8.04], [-13.99, 5.99, 8.05], [-9.98, 7.99, 9.48], [-13.99, 7.99, 9.48], [-11.99, 4.0, 10.89], [-11.99, 7.99, 10.89], [-7.99, -2.0, 12.32], [-11.99, 5.99, 12.32], [-9.99, -2.0, 13.73], [-13.99, 5.99, 13.73], [-9.99, 7.99, 15.15], [-13.99, 7.99, 15.15], [-11.99, 4.0, 16.57], [-11.99, 7.99, 16.57], [-7.99, -2.0, 17.99], [-11.99, 5.99, 17.99], [-9.99, -2.0, 19.4], [-13.99, 5.99, 19.4], [-9.99, 7.99, 20.82], [-13.99, 7.99, 20.82], [-12.01, 4.04, 22.23], [-11.99, 7.97, 22.23], [-8.0, -2.03, 23.65], [-12.03, 6.01, 23.71], [-9.97, -2.02, 25.13], [-14.05, 6.08, 25.15], [-9.87, 7.97, 26.45], [-13.93, 8.09, 26.77], [-7.77, -2.53, 27.45], [-4.0, 11.99, 6.5], [-11.99, 1.71, 6.55], [-11.99, -1.71, 6.55], [-2.0, 5.99, 8.04], [-2.0, 1.99, 8.05], [-9.98, -0.0, 9.48], [-2.0, 3.99, 9.48], [0.0, 0.0, 10.89], [-11.99, 0.0, 10.89], [-11.99, 2.0, 12.32], [-11.99, -2.0, 12.32], [-2.0, 5.99, 13.73], [-2.0, 2.0, 13.73], [-9.99, 0.0, 15.15], [-2.0, 4.0, 15.15], [0.0, 0.0, 16.57], [-11.99, 0.0, 16.57], [-11.99, 2.0, 17.99], [-11.99, -2.0, 17.99], [-2.0, 5.99, 19.4], [-2.0, 2.0, 19.4], [-9.99, 0.0, 20.82], [-2.0, 4.0, 20.82], [-11.99, -3.97, 22.22], [-12.0, -0.01, 22.24], [-12.21, 2.03, 23.58], [-11.95, -2.0, 23.67], [-14.09, 2.06, 25.21], [-1.85, 2.15, 25.21], [-10.53, -0.05, 26.39], [-2.23, 4.11, 26.67], [-10.23, 0.08, 28.88], [-4.0, 4.0, 6.5], [-4.0, 9.7, 6.55], [-4.0, 6.28, 6.55], [-6.0, 9.99, 8.04], [-5.99, 5.99, 8.05], [-13.98, 3.99, 9.48], [-6.0, 7.99, 9.48], [-4.0, 4.0, 10.89], [-4.0, 7.99, 10.89], [-4.0, 9.99, 12.32], [-4.0, 5.99, 12.32], [-5.99, 9.99, 13.73], [-5.99, 5.99, 13.73], [-13.99, 4.0, 15.15], [-5.99, 7.99, 15.15], [-4.0, 4.0, 16.57], [-4.0, 7.99, 16.57], [-4.0, 9.99, 17.99], [-4.0, 5.99, 17.99], [-5.99, 9.99, 19.4], [-5.99, 5.99, 19.4], [-13.99, 4.0, 20.82], [-5.99, 7.99, 20.82], [-3.97, 3.99, 22.21], [-4.0, 8.04, 22.29], [-4.05, 10.1, 23.7], [-3.99, 5.96, 23.63], [-6.06, 10.13, 25.25], [-5.98, 5.82, 25.06], [-13.89, 4.11, 26.66], [-5.08, 7.96, 25.87], [-4.15, 8.02, 28.17], [-7.99, 7.99, 6.5], [-4.0, 1.71, 6.55], [-7.99, 10.27, 6.55], [-6.0, 2.0, 8.04], [-9.99, 9.99, 8.05], [-1.99, -0.0, 9.48], [-6.0, -0.0, 9.48], [-7.99, 7.99, 10.89], [-4.0, 0.0, 10.89], [-4.0, 2.0, 12.32], [-7.99, 9.99, 12.32], [-5.99, 2.0, 13.73], [-9.99, 9.99, 13.73], [-2.0, 0.0, 15.15], [-5.99, 0.0, 15.15], [-7.99, 7.99, 16.57], [-4.0, 0.0, 16.57], [-4.0, 2.0, 17.99], [-7.99, 9.99, 17.99], [-5.99, 2.0, 19.4], [-9.99, 9.99, 19.4], [-2.0, 0.0, 20.82], [-5.99, 0.0, 20.82], [-7.98, 7.98, 22.23], [-3.98, -0.0, 22.22], [-3.83, 2.0, 23.65], [-7.92, 9.99, 23.62], [-5.88, 2.02, 24.9], [-9.94, 9.93, 24.95], [-1.67, 0.15, 26.8], [-5.79, -0.04, 26.34], [-3.82, -1.19, 27.4], [-5.29, 1.74, 39.56], [-2.34, 2.72, 39.56], [-2.82, -0.77, 38.53], [-7.32, 2.75, 37.55], [-6.31, -0.29, 37.55], [-3.82, 2.23, 36.61], [-1.32, -0.27, 35.41], [-4.32, -1.27, 35.41], [-6.81, 1.23, 34.35], [-3.32, 0.73, 33.28], [-4.31, 3.73, 33.28], [-5.81, -1.76, 32.32], [-5.19, 1.65, 31.16], [-2.3, 2.74, 31.05], [-2.53, -0.63, 30.05], [-6.96, 3.12, 29.49], [-6.14, -0.39, 29.1], [-3.97, 2.01, 27.81], [-7.29, 7.73, 39.56], [-4.34, 8.71, 39.56], [-4.82, 5.22, 38.53], [-9.32, 8.74, 37.55], [-8.31, 5.7, 37.55], [-5.82, 8.23, 36.61], [-3.31, 5.72, 35.41], [-6.32, 4.73, 35.41], [-8.81, 7.22, 34.35], [-5.31, 6.73, 33.28], [-6.31, 9.72, 33.28], [-7.77, 4.18, 32.48], [-7.35, 7.9, 31.23], [-4.3, 8.72, 30.99], [-4.55, 5.39, 29.92], [-9.8, 8.66, 29.29], [-8.37, 5.71, 29.75], [-7.14, 7.88, 27.73], [-11.29, -0.26, 39.56], [-8.33, 0.72, 39.56], [-8.82, -2.77, 38.53], [-1.33, 4.75, 37.55], [-0.31, 1.71, 37.55], [-9.81, 0.23, 36.61], [-7.31, -2.27, 35.41], [-10.31, -3.27, 35.41], [-0.82, 3.23, 34.35], [-9.31, -1.27, 33.28], [-10.31, 1.73, 33.28], [0.15, 0.2, 32.24], [-11.4, -0.32, 31.26], [-8.26, 0.69, 31.01], [-9.06, -2.74, 30.08], [-1.07, 4.76, 28.95], [-12.2, -2.21, 28.67], [-8.17, 1.51, 27.12], [-13.29, 5.73, 39.56], [-10.33, 6.71, 39.56], [-10.81, 3.22, 38.53], [-3.32, 10.74, 37.55], [-2.31, 7.7, 37.55], [-11.81, 6.23, 36.61], [-9.31, 3.73, 35.41], [-12.31, 2.73, 35.41], [-2.82, 9.22, 34.35], [-11.31, 4.73, 33.28], [-12.31, 7.72, 33.28], [-1.78, 6.22, 32.24], [-13.36, 5.8, 31.12], [-10.48, 6.72, 31.25], [-10.5, 3.11, 29.93], [-3.41, 10.79, 28.73], [-1.81, 7.61, 29.26], [-11.85, 6.11, 27.81]], "largest_force_eV_per_A": 0.074}, "notes_on_the_results": {"known_limit": "Against measurements of liquid metals on crystals with a gap, this method's works of separation did worse than predicting no change. They are those of ideal, clean faces, and can be many times the measured ones, above all on diamond, SiC and nitrides. ", "warnings": ["AlGaAs₂'s bare levels, and so the dipole, are those of its partly filled plane, and may be far from a real surface's. So may the line-up, where the crystals hardly bond.", "The joined cell has rearranged, moving an atom of Ga in AlGaAs₂ by 2.0 Å and an atom of Pr in PrMg₂ by 2.2 Å, and another search could end elsewhere.", "The crystals have begun to react or mix, and the values include that. These atoms have lost at least half of their shortest bonds to their own crystal, and are bonded to the other: 1 Ga of AlGaAs₂ (from As to Mg) and 1 Pr of PrMg₂ (from Mg to As).", "Alone, the slab of AlGaAs₂ has rearranged, moving an atom of Ga by 1.2 Å. Its bare levels are that slab's, and the work is measured against it."]}, "run_times": ["structure search with the learned potential PET-MAD and D3 (232 atoms): 672 s on 16 vCPUs (AMD EPYC).", "r²SCAN+rVV10 potentials and edges of a bulk crystal in our DFT code (4 atoms): 7 s on 16 vCPUs (Intel Xeon).", "HSE06 band edges of a bulk crystal in our DFT code (4 atoms): 9 s on 16 vCPUs (AMD EPYC).", "r²SCAN+rVV10 relaxation of a slab in our DFT code, 8 runs (72 to 232 atoms): 56 to 3,603 s each on 16 vCPUs (AMD EPYC, Intel Xeon).", "r²SCAN+rVV10 single point of a slab in our DFT code, 4 runs (160 to 232 atoms): 257 to 1,153 s each on 60 vCPUs (AMD EPYC, Intel Xeon).", "r²SCAN+rVV10 single point of a slab in our DFT code, 3 runs (72 atoms): 71 to 147 s each on 16 vCPUs (AMD EPYC, Intel Xeon)."]}